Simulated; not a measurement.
{"formula": "YMnSiN", "space_group": "P4/nmm", "property": "altermagnetism and spin splitting", "method": {"name": "r²SCAN", "program": "dft", "known_error": "Its classing of a given order agreed with a second analysis for all 137 antiferromagnets in our tests, so it is as sure as the calculated order and structure."}, "notes": ["The remaining notes are on the crystal's structure and ground state.", "r²SCAN can give a metal moments that are too large, or that the real one lacks, and can choose the wrong order."], "caution": "The crystal's structure or ground state is in some doubt; see the notes after the results.", "structure": {"origin_choice": 2, "cell": {"a": 3.648, "c": 8.546}, "sites": [["Y", "2c", 0.25, 0.25, 0.3508], ["Mn", "2a", 0.75, 0.25, 0], ["Si", "2c", 0.25, 0.25, 0.8266], ["N", "2c", 0.25, 0.25, 0.6202]], "relaxed_in": "r²SCAN", "starting_structure": "a guess, made by putting other elements into a known structure and scaling its cell"}, "values": {"is_altermagnet": false, "largest_spin_moment_within_a_sphere_μB": 2.32}, "ground_state": {"method": "r²SCAN", "program": "dft", "energy_above_hull_meV_per_atom": 103, "magnetic_order": "antiferromagnetic"}, "notes_on_the_results": {"notes": ["In the calculated order, spins are opposed in 1/4 of the Mn–Mn pairs at 2.58 Å and in half at 3.65 Å. The real crystal's pattern can be another.", "It isn't an altermagnet, since a translation takes one spin's atoms to the other's, which makes the two spins' bands the same at every k-point. None of the orders that were searched is one.", "The remaining notes are on the crystal's structure and ground state.", "In its magnetic order, a distortion shifts atoms by up to 0.05 Å, which is averaged out in the structure that is given."]}}